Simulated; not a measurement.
{"formula": "ScPd3Ge2", "space_group": "C2/m", "property": "Bader charges", "method": {"name": "r²SCAN, with Bader's analysis of the density", "program": "our DFT code", "known_error": "In our tests on over 100 crystals, our DFT code's and VASP's mean charges of an element differed by 0.01 e in the median, and by about 0.3 e at most, in perchlorates, where our DFT code's match a calculation with all the electrons."}, "notes": ["Sites are numbered by element in the order of the structure's list, and are given only where an element's atoms differ by 0.05 e or more.", "A Bader charge is not an oxidation state: in a salt it's usually smaller, and in an alloy it also counts how the atoms share the space.", "Our own script averages the atoms' charges, and gives any maximum of the density on a bond between two like atoms of a non-metal or metalloid to those atoms.", "Electrons between the atoms, as in an electride, count as an atom's unless the density has a maximum there."], "structure": {"cell": {"a": 16.791, "b": 3.911, "c": 9.68, "beta": 108.44}, "sites": [["Sc", "2a", 0, 0, 0], ["Sc", "4i", 0.1461, 0, 0.6896], ["Pd", "2d", 0, 0.5, 0.5], ["Pd", "4i", 0.0382, 0, 0.3236], ["Pd", "4i", 0.2171, 0, 0.3906], ["Pd", "4i", 0.316, 0, 0.0396], ["Pd", "4i", 0.3898, 0, 0.8157], ["Ge", "4i", 0.1953, 0, 0.1308], ["Ge", "4i", 0.3625, 0, 0.5402], ["Ge", "4i", 0.455, 0, 0.2113]], "relaxed_in": "r²SCAN", "starting_structure": "a guess, made by putting other elements into a known structure and scaling its cell"}, "values": {"mean_charges_e": {"Sc": 1.66, "Pd": -0.56, "Ge": 0.01}, "charges_of_unlike_sites_e": {"Pd1": -0.55, "Pd2": -0.54, "Pd3": -0.51, "Pd4": -0.63, "Pd5": -0.56, "Ge1": 0.16, "Ge2": 0.02, "Ge3": -0.15}, "mean_basin_volumes_Å3": {"Sc": 12.1, "Pd": 18.4, "Ge": 16.5}}, "ground_state": {"method": "r²SCAN", "program": "our DFT code", "energy_above_hull_meV_per_atom": 61, "magnetic_order": "none"}, "run_times": {"this_property": ["Our DFT code, r²SCAN single point with Bader charges (18 atoms, 375 k-points): 50 s on 16 vCPUs (Intel Xeon)."]}}